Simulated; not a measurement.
{"property": "local vibrational modes of a defect", "host": "wurtzite GaN", "formula": "GaN", "defect": "B on a site of Ga paired with Li on a site of Ga", "symbol": "B_Ga–Li_Ga", "charge": "-1", "space_group_of_the_host": "P6_3mc", "series": ["Local modes of B on a site of Ga paired with another defect, in wurtzite GaN", "Local modes of B_Ga–Li_Ga in wurtzite GaN, by charge", "Local modes of B_Ga–Li_Ga(-1) across hosts"], "method": "Every value is calculated by DFT, and not measured, in the plane-wave PAW program VASP 6.6.1, and is in the meta-GGA r²SCAN unless it's under another method's name. The cell has 72 sites, on the lattice of r²SCAN in our DFT code, with one mean-value k-point, a cutoff of 500 eV and the PAW files B_GW, Ga_d_GW, Li_sv_GW and N_GW_new. Its charge has a uniform background, and its forces no correction for that. Each run began with a rough one in PBEsol, from neutral atoms, whose mismatch in charge can set off a BRMIX warning there. The form and spin that it starts from were the lowest at this charge in HSE06, in a search of many sites, shapes and spins in our DFT code, on an earlier build, in which this charge is stable for some Fermi levels. That leaves out states whose carrier spreads into the host's bands. Such a search misses a lower form in about 4% of cases. r²SCAN relaxed that start, and moved each light atom (B#1 and Li#2) by ±0.02 Å along three axes. The other force constants began as the perfect supercell's in r²SCAN, with guessed springs for new bonds. Those that a local mode needs were then calculated, by further moves along it, until at least 95% of it lay along calculated moves. That analysis is by our own code. To compare methods, the screened hybrid HSE06 and the GGAs PBEsol and RPBE were each set to relax the defect in that cell, and to move it there along the highest of those modes, up to three (only the highest of a degenerate set), allowing for a small change in their shape. All keep that one lattice. Each method's own would change its values. There is no dispersion term, spin–orbit coupling, temperature or zero-point expansion of the lattice.", "lab_check": "For modes of heavier atoms, r²SCAN passed a check against 45 measured lines in semiconductors, with none in an oxide. It found no mode for one. Its harmonic values of the rest were 2.0% off on average and 9% at worst, and its changes between defects in one host were 8% off, with the right sign in 269 of the 270 that were over 3%. HSE06 was about 2% off, and PBEsol and RPBE 3 to 4% too low. Over both H and heavier atoms, 45 isotope shifts were 4.6% off. Most of the measured lines were read in abstracts, reviews and tables, and no mode in a gap of the host's bands was among them.", "known_error": "In 95 defects in oxides, nitrides and other crystals with wide gaps, a cell of about twice this size changed local modes by 0.5% on average and 2.6% at most, but for one that relaxed otherwise. A 2×2×2 k-mesh changed those of about 120 defects by 0.2% on average and 3% at most. Harder PAW files at 950 eV changed 115 defects' modes by 0.5% on average and 7% at most. Moving every atom changed three defects' by at most 0.2%. A mode near a band's edge can count as local in one cell and not in another, and one can be missed if it's weakly localised, above all in a gap, or if it lies mostly on a displaced neighbour. Under 1,000 cm⁻¹ HSE06's values, which come from its forces, are now and then rough. ", "definitions": "A local mode here lies outside the perfect crystal's phonon bands (over 1% above their top, or in a gap and 2.5% clear of them), and has at least 30% of its kinetic energy on the light atoms and their neighbours. The defect's other atoms may have modes of their own, which are given apart, and only where they were calculated and lie over 2% above the bands. The point group is that of the atoms within about 3 Å of the defect, to 0.05 Å. Modes that it makes degenerate are given as one, at their mean, since the cell's shape and its k-points can split them, and can lower the point group too. Wavenumbers are harmonic unless they're called anharmonic, and are for each element's commonest isotope. Whether a mode shows in infrared absorption or Raman scattering isn't calculated. A light atom's force constants and own wavenumbers are with every other atom held, along its three principal axes, and aren't lines of a spectrum. Its quartiles are those of the wavenumbers among which its kinetic energy along that axis is shared once all atoms move. Inside the host's bands these are rough, since they rest mostly on the perfect crystal's force constants, and are no sharp lines. A small v is a vacancy.", "notes": ["PBEsol has no values, as by our test it relaxed to another structure, or put the unpaired electrons elsewhere.", "RPBE has no values, as by our test it relaxed to another structure, or put the unpaired electrons elsewhere."], "structure_in_r²SCAN": {"shape": "One B lies on a 4-fold site of Ga, with 4 N at 1.60 to 1.67 Å. One Li lies on a 4-fold site of Ga, with 4 N at 1.96 to 2.49 Å. Those two atoms are 3.39 Å apart.", "point_group": "C1", "atoms_Å": {"B#1": "0.000 0.000 0.000", "Li#2": "1.754 2.904 0.043", "N#3": "-0.170 1.472 -0.615", "N#4": "1.363 -0.737 -0.556", "N#5": "-1.361 -0.761 -0.565", "N#6": "0.013 0.044 1.666", "N#7": "3.253 1.872 -0.680", "N#8": "1.610 2.819 2.000", "N#9": "1.605 4.741 -0.664", "N#10": "1.592 2.810 -3.230", "Ga#11": "0.042 5.577 -0.011"}, "largest_force_left_eV/Å": 0.005}, "electrons_in_r²SCAN": {"net_spin_μB": 1, "moments_in_the_atoms'_spheres_μB": {"N#3": 0.55, "N#5": 0.07}, "least_gap_within_one_spin_at_the_k_point_eV": 0.72, "energies_of_other_net_spins_above_it_unrelaxed_eV": {"3 μB": 3.38}}, "top_of_the_host's_phonon_bands_in_r²SCAN": "742 cm⁻¹, from the force constants of a perfect cell of 156 sites. Those lack the long-range field of the longest longitudinal optical waves, which may lie higher, or in a gap. Without that field a gap among the optical bands can also close, and a mode in it then isn't listed.", "local_modes": [{"r²SCAN_wavenumber_cm⁻¹": 783, "degeneracy": 1, "lies": "5% above the host's phonon bands, but so near them that the longest longitudinal optical waves, which the cell lacks, may reach it", "shares_of_its_kinetic_energy": {"B#1": 0.47, "N#3": 0.13, "N#5": 0.08, "N#6": 0.08, "N#4": 0.07}, "moves_for_a_longest_of_1": {"B#1": "0.26 -0.88 0.39", "N#3": "-0.10 0.42 -0.18", "N#4": "0.15 0.17 -0.25", "N#5": "-0.27 0.16 -0.20", "N#6": "-0.11 0.31 0.15", "N#7": "0.03 0.11 -0.07", "N#8": "-0.01 0.12 -0.01", "N#9": "-0.06 -0.02 -0.02", "N#10": "-0.04 -0.01 0.05"}, "changes_of_bonds_with_those_moves": {"B#1–N#3": 1.45, "B#1–N#4": -0.34, "B#1–N#5": 0.16, "B#1–N#6": -0.21}, "direction_of_B#1's_move": "67° from the c axis", "isotopes_in_r²SCAN": [{"change": "¹⁰B in place of ¹¹B at B#1", "wavenumber_cm⁻¹": 802, "shift_cm⁻¹": 19.2}], "by_method_cm⁻¹": {"r²SCAN": 783, "HSE06": 806}, "methods'_range_as_%_of_their_mean": 2.9}, {"r²SCAN_wavenumber_cm⁻¹": 762, "degeneracy": 1, "lies": "3% above the host's phonon bands, but so near them that the longest longitudinal optical waves, which the cell lacks, may reach it", "shares_of_its_kinetic_energy": {"B#1": 0.36, "N#5": 0.11, "N#3": 0.09, "N#6": 0.05, "N#4": 0.05, "N#7": 0.05, "N#8": 0.03}, "moves_for_a_longest_of_1": {"B#1": "-0.58 0.20 0.79", "N#3": "0.23 -0.11 -0.38", "N#4": "0.02 0.04 -0.32", "N#5": "0.22 -0.09 -0.43", "N#6": "0.32 -0.10 0.03", "N#7": "-0.14 -0.28 0.05", "N#8": "0.20 0.15 -0.02", "N#9": "-0.13 0.02 0.06"}, "changes_of_bonds_with_those_moves": {"B#1–N#4": 0.94, "B#1–N#5": -0.1, "B#1–N#6": -0.76}, "direction_of_B#1's_move": "38° from the c axis", "isotopes_in_r²SCAN": [{"change": "¹⁰B in place of ¹¹B at B#1", "wavenumber_cm⁻¹": 777, "shift_cm⁻¹": 14.7}], "by_method_cm⁻¹": {"r²SCAN": 762, "HSE06": 777}, "methods'_range_as_%_of_their_mean": 2.0}, {"r²SCAN_wavenumber_cm⁻¹": 501, "degeneracy": 1, "lies": "in the gap between the host's phonon bands, from 342 to 538 cm⁻¹", "motion": "It's mostly a motion of other atoms, with under a tenth of its kinetic energy on B#1 and Li#2.", "shares_of_its_kinetic_energy": {"N#8": 0.25, "N#9": 0.24, "N#7": 0.19, "N#10": 0.07, "Li#2": 0.02}, "moves_for_a_longest_of_1": {"B#1": "-0.05 -0.09 -0.09", "Li#2": "-0.27 -0.31 -0.14", "N#3": "-0.01 -0.07 0.07", "N#4": "-0.04 0.06 -0.05", "N#5": "-0.02 -0.10 -0.05", "N#6": "0.05 0.01 -0.04", "N#7": "0.76 -0.39 -0.20", "N#8": "0.01 0.01 1.00", "N#9": "0.08 0.94 -0.30", "N#10": "0.08 0.03 0.51", "Ga#11": "0.05 -0.07 -0.01"}, "changes_of_bonds_with_those_moves": {"Li#2–N#7": 0.85, "Li#2–N#8": 1.1, "Li#2–N#9": 1.19}, "isotopes_in_r²SCAN": [{"change": "⁶Li in place of ⁷Li at Li#2", "wavenumber_cm⁻¹": 502, "shift_cm⁻¹": 1.1}], "by_method_cm⁻¹": {"r²SCAN": 501, "HSE06": 500}, "methods'_range_as_%_of_their_mean": 0.1}, {"r²SCAN_wavenumber_cm⁻¹": 481, "degeneracy": 1, "lies": "in the gap between the host's phonon bands, from 342 to 538 cm⁻¹", "shares_of_its_kinetic_energy": {"N#4": 0.25, "N#3": 0.22, "N#5": 0.14, "B#1": 0.13, "N#6": 0.12}, "moves_for_a_longest_of_1": {"B#1": "-0.66 -0.46 -0.19", "Li#2": "0.19 0.07 0.08", "N#3": "0.79 0.21 0.49", "N#4": "-0.79 -0.58 -0.21", "N#5": "-0.70 -0.08 -0.24", "N#6": "-0.45 -0.51 -0.09", "N#7": "-0.02 -0.05 -0.03", "N#8": "0.02 -0.06 0.01", "N#10": "-0.01 -0.05 -0.10"}, "changes_of_bonds_with_those_moves": {"B#1–N#3": 0.2, "B#1–N#5": -0.12}, "isotopes_in_r²SCAN": [{"change": "¹⁰B in place of ¹¹B at B#1", "wavenumber_cm⁻¹": 483, "shift_cm⁻¹": 2.7}]}, {"r²SCAN_wavenumber_cm⁻¹": 446, "degeneracy": 1, "lies": "in the gap between the host's phonon bands, from 342 to 538 cm⁻¹", "shares_of_its_kinetic_energy": {"B#1": 0.22, "N#6": 0.17, "N#4": 0.16, "N#3": 0.14, "N#5": 0.11}, "moves_for_a_longest_of_1": {"B#1": "-0.52 0.43 0.73", "Li#2": "-0.09 0.03 0.08", "N#3": "-0.46 0.26 0.48", "N#4": "-0.47 0.32 0.52", "N#5": "-0.34 0.24 0.48", "N#6": "-0.27 0.34 0.64", "N#7": "-0.05 0.07 0.02", "N#8": "0.00 0.00 0.09", "N#10": "0.01 0.01 0.06"}, "changes_of_bonds_with_those_moves": {"B#1–N#4": 0.16}, "direction_of_B#1's_move": "43° from the c axis", "isotopes_in_r²SCAN": [{"change": "¹⁰B in place of ¹¹B at B#1", "wavenumber_cm⁻¹": 450, "shift_cm⁻¹": 4.2}]}, {"r²SCAN_wavenumber_cm⁻¹": 437, "degeneracy": 1, "lies": "in the gap between the host's phonon bands, from 342 to 538 cm⁻¹", "shares_of_its_kinetic_energy": {"N#3": 0.24, "B#1": 0.23, "N#6": 0.12, "N#4": 0.12, "N#5": 0.09}, "moves_for_a_longest_of_1": {"B#1": "-0.39 0.66 -0.64", "Li#2": "0.01 -0.08 0.00", "N#3": "-0.27 0.66 -0.56", "N#4": "-0.31 0.40 -0.37", "N#5": "-0.28 0.31 -0.36", "N#6": "-0.22 0.39 -0.45", "N#7": "0.07 -0.03 -0.02"}, "changes_of_bonds_with_those_moves": {"B#1–N#6": 0.19}, "direction_of_B#1's_move": "50° from the c axis", "isotopes_in_r²SCAN": [{"change": "¹⁰B in place of ¹¹B at B#1", "wavenumber_cm⁻¹": 442, "shift_cm⁻¹": 4.5}, {"change": "¹⁵N in place of ¹⁴N at N#3", "wavenumber_cm⁻¹": 433, "shift_cm⁻¹": -3.9}]}, {"r²SCAN_wavenumber_cm⁻¹": 411, "degeneracy": 1, "lies": "in the gap between the host's phonon bands, from 342 to 538 cm⁻¹", "shares_of_its_kinetic_energy": {"Li#2": 0.26, "N#9": 0.21, "N#7": 0.16, "Ga#11": 0.07}, "moves_for_a_longest_of_1": {"B#1": "0.04 0.00 0.06", "Li#2": "0.48 -0.86 0.18", "N#3": "0.04 -0.01 0.06", "N#4": "0.05 0.05 0.04", "N#5": "0.04 0.03 0.03", "N#6": "0.01 0.01 0.06", "N#7": "0.45 -0.27 -0.15", "N#8": "0.01 -0.02 0.13", "N#9": "0.00 -0.61 0.20", "N#10": "0.02 -0.05 -0.01", "Ga#11": "-0.11 0.11 0.03"}, "changes_of_bonds_with_those_moves": {"Li#2–N#7": -0.21, "Li#2–N#9": 0.26}, "direction_of_Li#2's_move": "80° from the c axis", "isotopes_in_r²SCAN": [{"change": "⁶Li in place of ⁷Li at Li#2", "wavenumber_cm⁻¹": 418, "shift_cm⁻¹": 7.2}]}, {"r²SCAN_wavenumber_cm⁻¹": 403, "degeneracy": 1, "lies": "in the gap between the host's phonon bands, from 342 to 538 cm⁻¹", "shares_of_its_kinetic_energy": {"Li#2": 0.27, "N#8": 0.22, "N#7": 0.11, "N#9": 0.03}, "moves_for_a_longest_of_1": {"B#1": "-0.03 0.02 0.06", "Li#2": "0.36 0.03 -0.93", "N#3": "-0.01 0.03 0.06", "N#4": "-0.01 0.05 0.05", "N#6": "-0.04 -0.04 0.05", "N#7": "0.38 -0.20 -0.17", "N#8": "0.00 -0.01 -0.65", "N#9": "0.02 0.22 -0.11", "N#10": "0.01 0.00 0.06"}, "changes_of_bonds_with_those_moves": {"Li#2–N#7": -0.15, "Li#2–N#8": 0.31}, "direction_of_Li#2's_move": "21° from the c axis", "isotopes_in_r²SCAN": [{"change": "⁶Li in place of ⁷Li at Li#2", "wavenumber_cm⁻¹": 411, "shift_cm⁻¹": 7.3}]}, {"r²SCAN_wavenumber_cm⁻¹": 365, "degeneracy": 1, "lies": "in the gap between the host's phonon bands, from 342 to 538 cm⁻¹", "shares_of_its_kinetic_energy": {"N#3": 0.42, "Li#2": 0.12, "B#1": 0.1, "N#5": 0.07}, "moves_for_a_longest_of_1": {"B#1": "-0.39 -0.40 -0.10", "Li#2": "-0.55 -0.49 -0.22", "N#3": "-0.78 -0.57 -0.26", "N#4": "-0.17 -0.08 -0.04", "N#5": "-0.20 -0.35 -0.01", "N#6": "-0.10 -0.11 -0.10", "N#8": "0.00 -0.02 -0.06", "N#9": "-0.02 -0.10 0.03", "Ga#11": "-0.06 0.01 0.02"}, "changes_of_bonds_with_those_moves": {"B#1–N#5": -0.2, "Li#2–N#8": 0.11, "Li#2–N#9": 0.23}, "isotopes_in_r²SCAN": [{"change": "¹⁰B in place of ¹¹B at B#1", "wavenumber_cm⁻¹": 366, "shift_cm⁻¹": 1.7}, {"change": "⁶Li in place of ⁷Li at Li#2", "wavenumber_cm⁻¹": 371, "shift_cm⁻¹": 6.6}, {"change": "¹⁵N in place of ¹⁴N at N#3", "wavenumber_cm⁻¹": 360, "shift_cm⁻¹": -4.9}]}], "light_atoms_in_r²SCAN": [{"atom": "B#1", "neighbours_Å": {"N#3": 1.604, "N#4": 1.646, "N#5": 1.658, "N#6": 1.667}, "principal_axes": [{"axis": "0.24 -0.92 0.30", "force_constant_eV/Å²": 17.8, "own_wavenumber_cm⁻¹": 664, "quartiles_cm⁻¹": [440, 710, 780]}, {"axis": "-0.62 0.09 0.78", "force_constant_eV/Å²": 15.9, "own_wavenumber_cm⁻¹": 627, "quartiles_cm⁻¹": [450, 630, 760]}, {"axis": "0.74 0.37 0.55", "force_constant_eV/Å²": 13.6, "own_wavenumber_cm⁻¹": 579, "quartiles_cm⁻¹": [480, 550, 680]}]}, {"atom": "Li#2", "neighbours_Å": {"N#7": 1.958, "N#8": 1.964, "N#9": 1.973}, "principal_axes": [{"axis": "-0.60 0.66 0.45", "force_constant_eV/Å²": 7.01, "own_wavenumber_cm⁻¹": 521, "quartiles_cm⁻¹": [410, 570, 580]}, {"axis": "-0.01 0.56 -0.83", "force_constant_eV/Å²": 6.72, "own_wavenumber_cm⁻¹": 510, "quartiles_cm⁻¹": [400, 570, 570]}, {"axis": "0.80 0.50 0.33", "force_constant_eV/Å²": 2.77, "own_wavenumber_cm⁻¹": 328, "quartiles_cm⁻¹": [310, 340, 340]}]}], "bonds_by_method_Å": {"mean from B#1 to N#3, N#4, N#5 and N#6": {"r²SCAN": 1.644, "HSE06": 1.641}, "mean from Li#2 to N#7, N#8 and N#9": {"r²SCAN": 1.965, "HSE06": 1.964}}, "host_crystal": {"primitive_cell_Å": ["3.1839 0.0000 0.0000", "-1.5920 2.7574 0.0000", "0.0000 0.0000 5.1846"], "supercell_matrices": {"72 sites": [[-2, 1, 1], [2, -1, 1], [3, 3, 1]]}}, "run_times": ["r²SCAN relaxation, force constants and local modes, in VASP, in the small cell (72 atoms): 13,418 s on 16 vCPUs (AMD EPYC).", "HSE06 relaxation and displacements, in VASP, in the small cell (72 atoms): 5,730 s on 32 vCPUs (AMD EPYC).", "PBEsol relaxation and displacements, in VASP, in the small cell (72 atoms): 1,400 s on 16 vCPUs (AMD EPYC).", "RPBE relaxation and displacements, in VASP, in the small cell (72 atoms): 2,193 s on 16 vCPUs (AMD EPYC).", "r²SCAN single point at another spin, in VASP, in the small cell (72 atoms): 170 s on 16 vCPUs (Intel Xeon)."]}